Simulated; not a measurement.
{"material": "Cmcm CrB(010) on P6₃/m AcBr₃(10-11)", "family": "metals on semiconductors and insulators", "design": {"substrate": "AcBr3", "film": "CrB", "fit": 1}, "method": "One abrupt interface between two stoichiometric slabs in vacuum, at 0 K, with the film strained to the substrate. Indices are on the axes of each space group's standard setting. Each crystal was relaxed beforehand in r²SCAN+rVV10 in VASP. The learned potential PET-MAD ranked its faces and endings, and with D3 chose the arrangement, and but for magnetic metals and some other magnets set the film's thinning and inner displacements and each slab's far face, which DFT holds as they are. r²SCAN+rVV10 in our DFT code (PAW, 480 eV, dipole correction) relaxed up to 6 Å on each side of the interface, and the same atoms of each slab alone, for up to three pairs of endings. The values are those of the pair with the highest work of separation less the cost of its two cuts, which is the potential's less what the bare slabs gain in DFT. Band edges are those of the unstrained bulk crystals in HSE06, plus any spin–orbit shift from r²SCAN in VASP, lined up by the atoms' potentials in each slab's middle, and followed to the interface along any field there.", "check_against_measurements": {"summary": "The barriers were compared with published measurements on 249 pairs, whatever face was measured and with a pair's two barriers related by its measured gap, and were 0.45 eV off for electrons and 0.53 for holes (root mean square), with the largest misses on wide gaps. Their differences between two substrates under one metal beat predicting none, though for electrons only narrowly without the gaps of over 5 eV, but those between two metals on one substrate didn't: they were 0.44 eV off against 0.38, though 70% of those measured at 0.2 eV or more had the right sign. The works were compared with those of 62 pairs, mostly from liquid drops on ceramics or glass and then raised by 28% (the median by which the solid metals' calculated surface energies exceed their liquids' measured surface tensions), and were 0.76 J/m² too high on average, most of all on nitrides, SiC and diamond, and their differences were worse than predicting none (1.04 against 0.54 J/m²). The dipole is unchecked. Where two metals' barriers were calculated to differ by 0.65 eV or more, the measured difference was typically a third of that, so a ranking of metals is the calculation's, and may not hold in real contacts. The 25 electron barriers that were calculated at 0.6 eV or less, with 1.5 eV or more for holes, were 0.5 eV too low on average. About a fifth of the library was added after this comparison: most of its magnets, ordered alloys and semimetals, every crystal of over 24 atoms, and those with Pr, Nd or a noble gas. Eleven electron barriers with those metals, seven of them Cr's, were then 0.77 eV off, or 0.43 without Cr on BN, which was 2.2 eV too low. Three more were stopped unfinished.", "properties": {"electron barrier": {"bar": "missed, with an error in a change of substrate of 0.63 eV, against a bar of 0.40 and 1.31 for predicting no change", "least_change_taken_as_resolved": "0.65 eV"}, "hole barrier": {"bar": "missed, with an error in a change of substrate of 0.80 eV, against a bar of 0.40 and 1.71 for predicting no change", "least_change_taken_as_resolved": "0.8 eV"}}, "failed": {"a barrier's change between two metals on one substrate": "an error of 0.44 eV, against a bar of 0.40 and 0.38 for predicting no change", "work of separation": "an error in a change of 1.04 J/m², against a bar of 0.45 and 0.54 for predicting no change"}}, "known_limit": "Against measurements of liquid metals on crystals with a gap, this method's works of separation did worse than predicting no change. They are those of ideal, clean faces, and can be many times the measured ones, above all on diamond, SiC and nitrides.", "warnings": ["Nothing tests how far the two crystals would react in time, or whether this interface could be grown. Other faces, endings or oxygen contents can give very different values."], "substrate": {"formula": "AcBr3", "space_group": "P6_3/m", "lattice_lengths_A": [8.083, 8.083, 4.706], "face": "(10-11)", "cells_in_the_ending": 1, "outer_planes_before_relaxing": "Br, Br at 0.5 Å, AcBr at 1.4 Å, AcBr at 2.2 Å", "on_the_relaxed_bare_face": "each element's outermost atom lies at a depth of 0.0 Å for Br and 1.5 Å for Ac", "hse06_gap_eV": 4.93, "r2scan_rvv10_gap_without_spin_orbit_coupling_eV": 4.54, "spin_orbit_coupling_included": true, "bare_ionisation_energy_eV": 7.72, "bare_electron_affinity_eV": 2.79}, "film": {"formula": "CrB", "space_group": "Cmcm", "lattice_lengths_A": [2.905, 7.79, 2.899], "face": "(010)", "cells_in_the_ending": 1, "outer_planes_before_relaxing": "Cr, B at 0.6 Å, B at 1.6 Å, Cr at 2.3 Å", "on_the_relaxed_bare_face": "each element's outermost atom lies at a depth of 0.0 Å for Cr and 0.4 Å for B", "note": "The lattice lengths are the unstrained crystal's, and the bare levels the strained film's.", "bare_work_function_eV": 4.24}, "fit": "8 cells of CrB(010) on 1 of AcBr₃(10-11), with [101] along [1-210], in 68.2 Å² and 136 atoms; the film is strained by +2.8% and −1.5% in the plane and −0.1% along its normal", "values": {"electron_barrier_eV": 1.62, "hole_barrier_eV": 3.31, "work_of_separation_J_per_m2": 0.83, "shortest_distance_across_A": 2.48, "interface_dipole_eV": -0.17}, "standard_errors": {}, "definitions": {"electron_barrier_eV": "The substrate's conduction edge less the Fermi level.", "hole_barrier_eV": "The Fermi level less the substrate's valence edge.", "work_of_separation_J_per_m2": "The energy to part the interface into two relaxed slabs, with the film still strained.", "shortest_distance_across_A": "The shortest distance between an atom of the substrate and one of the film.", "interface_dipole_eV": "How far joining raises the film's levels against the substrate's, from where a common vacuum level puts them."}, "search": ["the learned potential PET-MAD, with D3's dispersion, relaxed 32 placings of 2 pairs of endings, and has a work of separation of 1.18 J/m² for this one", "AcBr₃ ends, before relaxing and in one cell of its face, in Br, Br at 0.5 Å, AcBr at 1.4 Å, AcBr at 2.2 Å", "CrB ends, before relaxing and in one cell of its face, in Cr, B at 0.6 Å, B at 1.6 Å, Cr at 2.3 Å"], "other_endings": ["in the same DFT with CrB ending in B, Cr at 0.6 Å, Cr at 2.3 Å, B at 2.9 Å, which ranks 0.40 J/m² behind: electron barrier 2.12 eV, hole barrier 2.81 eV, dipole +0.11 eV and work of separation 0.31 J/m², with a bare work function of 5.02 eV for CrB and Cr–Br nearest across (its joined cell's furthest atom, of Br, moved 0.37 Å)"], "bonding": "shortest distance across 2.48 Å (Cr–Br, the film's atom first); contacts within 1.17 times their covalent radii and 0.7 Å of both atoms' shortest: Cr–Br 7.3 per nm² at 2.48–2.62 Å, Cr–Ac 2.9 per nm² at 3.28–4.11 Å, B–Ac 1.5 per nm² at 3.30 Å", "structure": {"cell_A": [[8.083, 0.0, 0.0], [4.042, 8.435, 0.0], [0.0, 0.0, 44.8]], "symbols": "Br Br Br Ac Ac Br Br Br Br Br Br Ac Ac Br Br Br Br Br Br Ac Ac Br Br Br Br Br Br Ac Ac Br Br Br Br Br Br Ac Ac Br Br Br Cr B B Cr Cr B B Cr Cr B B Cr Cr B B Cr Cr B B Cr Cr B B Cr Cr B B Cr Cr B B Cr Cr B B Cr Cr B B Cr Cr B B Cr Cr B B Cr Cr B B Cr Cr B B Cr Cr B B Cr Cr B B Cr Cr B B Cr Cr B B Cr Cr B B Cr Cr B B Cr Cr B B Cr Cr B B Cr Cr B B Cr Cr B B Cr", "substrate_atoms": 40, "positions_from_the_learned_potential_A": [[10.27, 6.24, 7.28], [8.56, 2.44, 7.39], [7.01, 7.64, 8.17], [4.07, 8.09, 8.88], [8.14, 4.9, 9.34], [4.89, 5.02, 9.53], [6.7, 2.04, 10.39], [9.96, 6.97, 10.92], [2.12, 3.14, 11.03], [5.45, 8.04, 11.67], [7.28, 5.04, 12.44], [4.04, 5.28, 12.59], [8.08, 2.03, 13.24], [4.89, 2.32, 13.43], [10.83, 7.72, 14.22], [9.97, 4.19, 14.68], [2.15, 0.51, 15.05], [5.34, 5.41, 15.51], [7.23, 2.37, 16.3], [4.04, 2.66, 16.49], [4.04, 7.84, 17.14], [8.93, 8.13, 17.33], [2.74, 5.09, 18.13], [1.89, 1.56, 18.59], [6.19, 6.32, 18.95], [5.34, 2.78, 19.41], [11.27, 8.18, 20.21], [4.04, 0.03, 20.4], [4.04, 5.2, 20.97], [9.08, 5.66, 21.67], [2.54, 2.5, 21.93], [5.95, 7.3, 22.47], [5.98, 3.69, 22.66], [5.33, 0.43, 23.42], [3.19, 5.92, 25.13], [8.28, 6.35, 24.77], [3.71, 2.78, 24.86], [8.86, 3.21, 25.2], [2.07, 0.11, 25.57], [6.06, 4.56, 25.73], [6.11, 0.23, 37.52], [8.14, 0.23, 37.09], [11.17, 7.61, 36.01], [5.1, 7.61, 35.37], [11.17, 7.61, 33.77], [5.1, 7.61, 33.14], [4.09, 6.56, 32.13], [8.13, 0.23, 31.51], [6.12, 0.23, 29.91], [8.14, 0.22, 29.27], [11.19, 7.62, 28.2], [5.15, 7.66, 27.73], [8.14, 6.55, 37.52], [10.16, 6.55, 37.09], [9.14, 5.5, 36.01], [3.08, 5.5, 35.37], [9.15, 5.5, 33.77], [3.08, 5.5, 33.14], [10.16, 4.45, 32.13], [10.16, 6.55, 31.51], [8.15, 6.54, 29.91], [10.16, 6.54, 29.24], [9.12, 5.51, 28.16], [3.06, 5.52, 27.65], [2.07, 0.23, 37.52], [4.09, 0.23, 37.09], [7.12, 7.61, 36.01], [9.14, 7.61, 35.37], [7.12, 7.61, 33.77], [9.14, 7.61, 33.14], [8.13, 6.56, 32.13], [4.1, 0.23, 31.51], [2.07, 0.24, 29.91], [4.09, 0.25, 29.27], [7.16, 7.56, 28.27], [9.17, 7.64, 27.78], [6.11, 4.45, 37.52], [8.14, 4.45, 37.09], [7.12, 3.39, 36.01], [9.14, 3.39, 35.37], [7.12, 3.39, 33.77], [9.14, 3.39, 33.14], [8.13, 2.34, 32.13], [8.14, 4.45, 31.51], [6.11, 4.45, 29.92], [8.16, 4.45, 29.25], [7.16, 3.36, 28.29], [9.14, 3.4, 27.66], [4.09, 6.55, 37.52], [6.11, 6.55, 37.09], [5.1, 5.5, 36.01], [7.12, 5.5, 35.37], [5.1, 5.5, 33.77], [7.12, 5.5, 33.14], [6.11, 4.45, 32.13], [6.11, 6.56, 31.52], [4.08, 6.56, 29.91], [6.11, 6.57, 29.29], [5.06, 5.56, 28.28], [7.07, 5.46, 27.76], [4.09, 2.34, 37.52], [6.11, 2.34, 37.09], [5.1, 1.28, 36.01], [7.12, 1.29, 35.37], [5.1, 1.29, 33.77], [7.12, 1.29, 33.14], [6.11, 0.23, 32.13], [6.11, 2.34, 31.51], [4.08, 2.35, 29.88], [6.1, 2.33, 29.28], [5.09, 1.31, 28.18], [7.12, 1.28, 27.77], [10.16, 4.45, 37.52], [4.09, 4.45, 37.09], [3.08, 3.39, 36.01], [5.1, 3.39, 35.37], [3.08, 3.39, 33.77], [5.1, 3.39, 33.14], [4.09, 2.34, 32.13], [4.09, 4.45, 31.51], [10.16, 4.44, 29.87], [4.07, 4.45, 29.23], [3.1, 3.38, 28.1], [5.17, 3.45, 27.73], [8.14, 2.34, 37.52], [2.07, 2.34, 37.09], [1.06, 1.28, 36.01], [3.08, 1.29, 35.37], [1.06, 1.29, 33.77], [3.08, 1.29, 33.14], [2.07, 0.23, 32.13], [2.07, 2.35, 31.5], [8.15, 2.34, 29.92], [2.09, 2.36, 29.2], [1.05, 1.31, 28.25], [3.06, 1.19, 27.68]], "relaxed_positions_A": [[10.27, 6.24, 7.28], [8.56, 2.44, 7.39], [7.01, 7.64, 8.17], [4.07, 8.09, 8.88], [8.14, 4.9, 9.34], [4.89, 5.02, 9.53], [6.7, 2.04, 10.39], [9.96, 6.97, 10.92], [2.12, 3.14, 11.03], [5.45, 8.04, 11.67], [7.28, 5.04, 12.44], [4.04, 5.28, 12.59], [8.08, 2.03, 13.24], [4.89, 2.32, 13.43], [10.83, 7.72, 14.22], [9.97, 4.19, 14.68], [2.15, 0.51, 15.05], [5.34, 5.41, 15.51], [7.23, 2.37, 16.3], [4.04, 2.66, 16.49], [4.04, 7.84, 17.14], [8.93, 8.13, 17.33], [2.74, 5.09, 18.13], [1.89, 1.56, 18.59], [6.19, 6.32, 18.95], [5.34, 2.78, 19.41], [11.27, 8.18, 20.21], [4.04, 0.03, 20.4], [4.06, 5.19, 21.05], [8.99, 5.55, 21.27], [2.68, 2.47, 22.0], [5.93, 7.34, 22.44], [6.19, 3.68, 22.69], [5.29, 0.19, 23.5], [3.13, 5.59, 24.38], [8.11, 5.83, 24.28], [3.72, 2.52, 25.04], [8.83, 2.89, 25.27], [2.25, -0.21, 25.7], [6.02, 4.45, 25.87], [6.21, -0.02, 37.69], [8.24, -0.02, 37.25], [11.27, 7.36, 36.18], [5.2, 7.36, 35.54], [11.27, 7.36, 33.94], [5.2, 7.36, 33.31], [4.19, 6.31, 32.3], [8.23, -0.02, 31.67], [6.22, -0.02, 30.07], [8.23, -0.02, 29.42], [11.29, 7.36, 28.34], [5.24, 7.4, 27.92], [8.24, 6.31, 37.69], [10.26, 6.31, 37.25], [9.25, 5.25, 36.18], [3.18, 5.26, 35.54], [9.25, 5.25, 33.94], [3.18, 5.25, 33.31], [10.26, 4.2, 32.3], [10.25, 6.31, 31.67], [8.25, 6.3, 30.08], [10.25, 6.3, 29.38], [9.22, 5.26, 28.31], [3.18, 5.26, 27.88], [2.17, -0.02, 37.69], [4.19, -0.02, 37.25], [7.22, 7.36, 36.18], [9.24, 7.36, 35.54], [7.22, 7.36, 33.94], [9.24, 7.36, 33.31], [8.23, 6.31, 32.3], [4.2, -0.02, 31.67], [2.18, -0.0, 30.07], [4.2, -0.01, 29.41], [7.25, 7.31, 28.43], [9.25, 7.39, 27.92], [6.21, 4.2, 37.69], [8.24, 4.2, 37.25], [7.22, 3.14, 36.18], [9.24, 3.15, 35.54], [7.22, 3.15, 33.94], [9.24, 3.15, 33.31], [8.23, 2.09, 32.3], [8.24, 4.2, 31.67], [6.21, 4.19, 30.08], [8.25, 4.2, 29.39], [7.26, 3.11, 28.42], [9.23, 3.14, 27.85], [4.19, 6.31, 37.69], [6.22, 6.31, 37.25], [5.2, 5.25, 36.18], [7.22, 5.26, 35.54], [5.2, 5.25, 33.94], [7.22, 5.25, 33.31], [6.21, 4.2, 32.3], [6.21, 6.31, 31.68], [4.17, 6.31, 30.08], [6.21, 6.32, 29.45], [5.16, 5.31, 28.46], [7.16, 5.23, 27.92], [4.19, 2.09, 37.69], [6.22, 2.09, 37.25], [5.2, 1.04, 36.18], [7.22, 1.04, 35.54], [5.2, 1.04, 33.94], [7.22, 1.04, 33.31], [6.21, -0.02, 32.3], [6.21, 2.09, 31.67], [4.18, 2.09, 30.06], [6.21, 2.08, 29.41], [5.18, 1.06, 28.34], [7.22, 1.03, 27.93], [10.26, 4.2, 37.69], [4.19, 4.2, 37.25], [3.18, 3.14, 36.18], [5.2, 3.15, 35.54], [3.18, 3.15, 33.94], [5.2, 3.15, 33.31], [4.19, 2.09, 32.3], [4.19, 4.2, 31.67], [10.26, 4.19, 30.04], [4.17, 4.19, 29.39], [3.2, 3.12, 28.24], [5.26, 3.2, 27.9], [8.24, 2.09, 37.69], [2.17, 2.09, 37.25], [1.16, 1.04, 36.18], [3.18, 1.04, 35.54], [1.16, 1.04, 33.94], [3.18, 1.04, 33.31], [2.17, -0.02, 32.3], [2.17, 2.1, 31.66], [8.25, 2.1, 30.07], [2.19, 2.11, 29.35], [1.14, 1.06, 28.4], [3.16, 0.95, 27.86]], "largest_force_eV_per_A": 0.022}, "run_times": ["structure search with the learned potential PET-MAD and D3 (136 atoms): 290 s on 16 vCPUs (AMD EPYC).", "r²SCAN+rVV10 potentials and edges of a bulk crystal in our DFT code (8 atoms): 7 s on 16 vCPUs (Intel Xeon).", "HSE06 band edges of a bulk crystal in our DFT code (8 atoms): 58 s on 16 vCPUs (AMD EPYC).", "r²SCAN+rVV10 relaxation of a slab in our DFT code, 5 runs (40 to 136 atoms): 97 to 4,150 s each on 16 vCPUs (AMD EPYC, Intel Xeon).", "r²SCAN+rVV10 single point of a slab in our DFT code, 2 runs (136 atoms): 809 to 2,124 s each on 60 vCPUs (Intel Xeon).", "r²SCAN+rVV10 single point of a slab in our DFT code (40 atoms): 183 s on 16 vCPUs (AMD EPYC).", "r²SCAN+rVV10 relaxation of a slab in our DFT code, 2 runs (96 atoms): 27 to 99 s each on 16 vCPUs (AMD EPYC).", "r²SCAN+rVV10 single point of a slab in our DFT code, 2 runs (96 atoms): 53 to 159 s each on 16 vCPUs (Intel Xeon)."]}